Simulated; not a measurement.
{"formula": "Ca2Ni2Ge2N", "space_group": "C2/m", "property": "plasma frequency and Fermi velocity", "method": {"name": "r²SCAN", "program": "The DFT code and BoltzTraP2 26.3.1", "known_error": "In our tests on 28 metals, its plasma frequencies missed the measured ones by 13% in the median and were mostly too high, most of all in the magnets Fe and FeSn, at 1.7 and 2.6 times the measured."}, "notes": ["BoltzTraP2 interpolated the bands from 1307 irreducible k-points. The sums over the Fermi surface are at 300 K, without spin–orbit coupling. The plasma frequency is Drude's, unscreened. All electrons are taken to have one mean free path λ, which isn't calculated. Correlations that make electrons heavier are left out."], "structure": {"cell": {"a": 11.234, "b": 3.896, "c": 6.963, "beta": 131.14}, "sites": [["Ca", "4i", 0.4394, 0, 0.7175], ["Ni", "4i", 0.1939, 0, 0.0982], ["Ge", "4i", 0.1559, 0, 0.7136], ["N", "2a", 0, 0, 0]], "relaxed_in": "r²SCAN", "starting_structure": "a guess, made by putting other elements into a structure that a learned potential had relaxed, and scaling its cell"}, "values": {"plasma_frequency_eV": 3.81, "rms_fermi_velocity_1e5_m_per_s": 4.06, "resistivity_times_mean_free_path_1e-16_ohm_m2": 14.7, "lowest_plasma_frequency_eV": 2.25, "highest_plasma_frequency_eV": 4.55, "resistivity_times_mean_free_path_along_best_axis_1e-16_ohm_m2": 10.8, "resistivity_times_mean_free_path_along_worst_axis_1e-16_ohm_m2": 38.2}, "ground_state": {"method": "r²SCAN", "program": "dft", "energy_above_hull_meV_per_atom": 78, "magnetic_order": "none"}, "notes_on_the_results": {"notes": ["The plasma frequency is 4.55 eV at 10° from the normal to the bc plane, 4.22 along b and 2.25 at 10° from c, with a root mean square of 3.81. On their own k-mesh, these sums have 0.55 states per eV and atom at the Fermi level.", "The resistivity times λ is 10.8 × 10⁻¹⁶ Ω m² at 12° from the normal to the bc plane, 11.8 along b and 38.2 at 12° from c, with a harmonic mean of 14.7."]}, "run_times": {"this_property": ["r²SCAN single point with band energies, 5 runs (7 atoms, 400 k-points): from 11 s (bands at 186 k-points) to 18 s (bands at 1,307 k-points) on 16 vCPUs (AMD EPYC), summing to 67 s.", "BoltzTraP2, band interpolation and Boltzmann transport, 3 runs (7 atoms, 5 bands): from 4 s (186 irreducible k-points) to 10 s (1,307 irreducible k-points) on 4 vCPUs (AMD EPYC), summing to 18 s.", "Together these used 19 vCPU-minutes."]}}